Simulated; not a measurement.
{"series": "Wet etching of Ge(OH)₃–OGe(OH)₃ by H₃O⁺ (hydrolysis)", "what_changes": "the number of explicit waters", "about": "These values are gathered from the members' own records, and the series may have further members that aren't given here. A pair of members is compared in the methods that have both. The methods disagree on it if two put it in opposite orders, each by more than any stated margin, and it's otherwise too close to tell if one is within that margin. Signs are counted likewise. A percentage is null where the mean size is within the margin. Agreement between methods doesn't show that they're right.", "quantities": [{"quantity": "the free-energy barrier at 25 °C, in kJ/mol, as the largest rise from the separate reactants, their complex or an intermediate", "methods_and_checks": ["Each cluster is a free molecule, whose name gives the bond that breaks after a dash, or as atoms 1 and 2 of its SMILES, and one step's rate isn't a film's etch rate. The functionals' values are def2-TZVPD single points by PySCF 2.15.1, in SMD water unless another continuum is named, on B3LYP-D4's structures, which a learned potential proposed, and with B3LYP-D4's vibrations. Any CCSD(T) is Psi4 1.11's DLPNO, with MP2's correction to the basis limit and ωB97M-V's solvation. The separate reactants are the cluster alone, and the etchant with its waters, each at 1 mol/L but for water, which is pure. Every method's barrier is along the path whose top is the lowest found by ωB97M-V, though it may start from a minimum beside that path, and every method's highest free energy is on that same path, which needn't be the lowest by the other methods. These calculations missed their check against measurements. ωB97M-V's barriers are 13 kJ/mol (17%) off on average for molecules in water, and order 49 of 53 clearly different pairs rightly, but its differences are about as far off as the measured ones are large. Against films' etch rates it's 27 kJ/mol (30%) off for Si, Ge and their compounds, and 44 (54%) too low for metals' oxides. It orders only 24 of 35 clear pairs of films rightly, and wrongly makes nitride faster than silica in dilute HF, and Ge slower than Si in H₂O₂.", {"for": ["no further water molecules", "1 further water molecule"], "about": "The continuum alone hydrates a small ion too weakly, so with few waters the separate reactants lie too high, by tens of kJ/mol where there are none, and the levels above them are too low. The barrier can still be much higher, with so little water to carry a proton or hydrate the group that leaves."}, "Water's own path also runs in such a bath, so a barrier above water's doesn't mean that this etchant slows the step.", {"for": ["2 further water molecules", "3 further water molecules", "4 further water molecules", "6 further water molecules"], "about": "H₃O⁺ has to stay beside the bond, and one of its own few waters attacks, so its barrier is probably higher than in a bath. "}], "members": [{"member": "no further water molecules", "note": "Associative.", "ωB97M-V": 56.6, "PBE0-D3(BJ)": 66.3, "r²SCAN-D4": 62.6, "LC-ωPBE-D3(BJ)": 65.2, "ωB97M-V in C-PCM": 47.4}, {"member": "1 further water molecule", "note": "Associative.", "ωB97M-V": 50.5, "PBE0-D3(BJ)": 51.5, "r²SCAN-D4": 49.7, "LC-ωPBE-D3(BJ)": 55.0, "ωB97M-V in C-PCM": 49.1}, {"member": "2 further water molecules", "note": "Associative.", "PBE0-D3(BJ)": 45.1, "r²SCAN-D4": 38.5, "LC-ωPBE-D3(BJ)": 48.5, "ωB97M-V in C-PCM": 43.9}, {"member": "3 further water molecules", "note": "Associative.", "PBE0-D3(BJ)": 52.9, "r²SCAN-D4": 45.9, "LC-ωPBE-D3(BJ)": 58.8, "ωB97M-V in C-PCM": 66.8}, {"member": "4 further water molecules", "note": "Associative.", "PBE0-D3(BJ)": 44.3, "r²SCAN-D4": 37.8, "LC-ωPBE-D3(BJ)": 50.5, "ωB97M-V in C-PCM": 55.2}, {"member": "6 further water molecules", "note": "Associative.", "r²SCAN-D4": 36.4, "LC-ωPBE-D3(BJ)": 54.3, "ωB97M-V in C-PCM": 57.8}]}, {"quantity": "the path's highest free energy above the separate reactants at 25 °C, in kJ/mol", "methods_and_checks": ["Each cluster is a free molecule, whose name gives the bond that breaks after a dash, or as atoms 1 and 2 of its SMILES, and one step's rate isn't a film's etch rate. The functionals' values are def2-TZVPD single points by PySCF 2.15.1, in SMD water unless another continuum is named, on B3LYP-D4's structures, which a learned potential proposed, and with B3LYP-D4's vibrations. Any CCSD(T) is Psi4 1.11's DLPNO, with MP2's correction to the basis limit and ωB97M-V's solvation. The separate reactants are the cluster alone, and the etchant with its waters, each at 1 mol/L but for water, which is pure. Every method's barrier is along the path whose top is the lowest found by ωB97M-V, though it may start from a minimum beside that path, and every method's highest free energy is on that same path, which needn't be the lowest by the other methods. These calculations missed their check against measurements. ωB97M-V's barriers are 13 kJ/mol (17%) off on average for molecules in water, and order 49 of 53 clearly different pairs rightly, but its differences are about as far off as the measured ones are large. Against films' etch rates it's 27 kJ/mol (30%) off for Si, Ge and their compounds, and 44 (54%) too low for metals' oxides. It orders only 24 of 35 clear pairs of films rightly, and wrongly makes nitride faster than silica in dilute HF, and Ge slower than Si in H₂O₂.", {"for": ["no further water molecules", "1 further water molecule"], "about": "The continuum alone hydrates a small ion too weakly, so with few waters the separate reactants lie too high, by tens of kJ/mol where there are none, and the levels above them are too low. The barrier can still be much higher, with so little water to carry a proton or hydrate the group that leaves."}, "Water's own path also runs in such a bath, so a barrier above water's doesn't mean that this etchant slows the step.", {"for": ["2 further water molecules", "3 further water molecules", "4 further water molecules", "6 further water molecules"], "about": "H₃O⁺ has to stay beside the bond, and one of its own few waters attacks, so its barrier is probably higher than in a bath. "}], "members": [{"member": "no further water molecules", "ωB97M-V": 36.6, "PBE0-D3(BJ)": 36.2, "r²SCAN-D4": 36.1, "LC-ωPBE-D3(BJ)": 40.8, "ωB97M-V in C-PCM": 25.4}, {"member": "1 further water molecule", "ωB97M-V": 50.5, "PBE0-D3(BJ)": 51.5, "r²SCAN-D4": 49.7, "LC-ωPBE-D3(BJ)": 55.0, "ωB97M-V in C-PCM": 49.1}, {"member": "2 further water molecules", "PBE0-D3(BJ)": 45.1, "r²SCAN-D4": 38.5, "LC-ωPBE-D3(BJ)": 48.5, "ωB97M-V in C-PCM": 43.9}, {"member": "3 further water molecules", "PBE0-D3(BJ)": 52.9, "r²SCAN-D4": 45.9, "LC-ωPBE-D3(BJ)": 58.8, "ωB97M-V in C-PCM": 66.8}, {"member": "4 further water molecules", "PBE0-D3(BJ)": 44.3, "r²SCAN-D4": 37.8, "LC-ωPBE-D3(BJ)": 50.5, "ωB97M-V in C-PCM": 55.2}, {"member": "6 further water molecules", "r²SCAN-D4": 36.4, "LC-ωPBE-D3(BJ)": 54.3, "ωB97M-V in C-PCM": 57.8}]}]}